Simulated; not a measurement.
{"material": "Fm-3m SrS(100) on Pnma MoO₃(100)", "family": "junctions of semiconductors and insulators", "design": {"substrate": "MoO3", "film": "SrS", "fit": 1}, "method": "One abrupt interface between two stoichiometric slabs in vacuum, at 0 K, with the film strained to the substrate. Indices are on the axes of each space group's standard setting. Each crystal was relaxed beforehand in r²SCAN+rVV10 in VASP. The learned potential PET-MAD ranked its faces and endings, and with D3 chose the arrangement, and but for magnetic metals and some other magnets set the film's thinning and inner displacements and each slab's far face, which DFT holds as they are. r²SCAN+rVV10 in our DFT code (PAW, 480 eV, dipole correction) relaxed up to 6 Å on each side of the interface, and the same atoms of each slab alone, for up to three pairs of endings. The values are those of the pair with the highest work of separation less the cost of its two cuts, which is the potential's less what the bare slabs gain in DFT. Band edges are those of the unstrained bulk crystals in HSE06, plus any spin–orbit shift from r²SCAN in VASP, lined up by the atoms' potentials in each slab's middle, and followed to the interface along any field there.", "check_against_measurements": {"summary": "The valence offsets were compared with published measurements on 103 pairs, whatever face was measured, and the conduction offsets on 40, many of them derived from measured gaps. They were 0.91 and 0.93 eV off (root mean square). Half of the valence offsets were within 0.38 eV, but 19 missed by over 1 eV, and the worst by 3.9 eV. Sorted afterwards, those with a face that is said to be made neutral by a partly filled plane, or with a warning of a field, did no better than predicting no change, and those with a gap of over 6 eV were about 1.2 eV off. The work and the dipole are unchecked. About a fifth of the library was added after this comparison: most of its magnets, ordered alloys and semimetals, every crystal of over 24 atoms, and those with Pr, Nd or a noble gas.", "properties": {"valence offset": {"bar": "missed, with a mean error in a change of 0.92 eV, against a bar of 0.35 and 1.76 for predicting no change", "least_change_taken_as_resolved": "0.95 eV"}, "conduction offset": {"bar": "missed, with a mean error in a change of 0.70 eV, against a bar of 0.35 and 1.42 for predicting no change", "least_change_taken_as_resolved": "0.95 eV"}}}, "known_limit": "Our DFT code often warns that a k-mesh, which is shifted off Γ, lacks the crystal's symmetry. For 107 bulk crystals with that warning, the HSE06 gaps were within 0.1 eV of VASP's. Its effect on the slabs is untested.", "warnings": ["Nothing tests how far the two crystals would react in time, or whether this interface could be grown. Other faces, endings or oxygen contents can give very different values."], "caution": "Some of these results are doubtful; see the notes after them.", "substrate": {"formula": "MoO3", "space_group": "Pnma", "lattice_lengths_A": [13.616, 3.687, 3.901], "face": "(100)", "cells_in_the_ending": 1, "outer_planes_before_relaxing": "O, MoO at 1.8 Å, O at 2.2 Å", "on_the_relaxed_bare_face": "each element's outermost atom lies at a depth of 0.0 Å for O and 1.7 Å for Mo", "hse06_gap_eV": 3.2, "r2scan_rvv10_gap_without_spin_orbit_coupling_eV": 2.25, "spin_orbit_coupling_included": true, "bare_ionisation_energy_eV": 9.53, "bare_electron_affinity_eV": 6.32}, "film": {"formula": "SrS", "space_group": "Fm-3m", "lattice_lengths_A": [6.025, 6.025, 6.025], "face": "(100)", "cells_in_the_ending": 1, "outer_planes_before_relaxing": "SrS, SrS at 3.0 Å", "on_the_relaxed_bare_face": "each element's outermost atom lies at a depth of 0.0 Å for S and 0.0 Å for Sr", "note": "The lattice lengths are the unstrained crystal's, and the bare levels the strained film's.", "hse06_gap_eV": 3.42, "r2scan_rvv10_gap_without_spin_orbit_coupling_eV": 2.86, "spin_orbit_coupling_included": true, "bare_ionisation_energy_eV": 5.1, "bare_electron_affinity_eV": 1.68}, "fit": "4 cells of SrS(100) on 5 of MoO₃(100), with [01-1] along [02-1], in 71.9 Å² and 168 atoms; the film is strained by +2.4% and −3.2% in the plane and +0.4% along its normal", "values": {"valence_offset_eV": 2.68, "conduction_offset_eV": 2.9, "work_of_separation_J_per_m2": 0.39, "shortest_distance_across_A": 2.6, "interface_dipole_eV": -1.75, "alignment": "staggered (type II), with the lower conduction edge in MoO₃ and the higher valence edge in SrS"}, "standard_errors": {"valence_offset_eV": 0.2, "conduction_offset_eV": 0.2, "interface_dipole_eV": 0.2}, "definitions": {"valence_offset_eV": "The film's valence edge less the substrate's.", "conduction_offset_eV": "The film's conduction edge less the substrate's.", "work_of_separation_J_per_m2": "The energy to part the interface into two relaxed slabs, with the film still strained.", "shortest_distance_across_A": "The shortest distance between an atom of the substrate and one of the film.", "interface_dipole_eV": "How far joining raises the film's levels against the substrate's, from where a common vacuum level puts them.", "standard_errors": "Rough allowances for tied endings, a field in a slab, charge in r²SCAN's bands or a semimetal's gap on the k-mesh. They aren't statistical, and leave out the method's own error."}, "search": ["the learned potential PET-MAD, with D3's dispersion, relaxed 32 placings, and has a work of separation of 0.62 J/m² for this one", "MoO₃ ends, before relaxing and in one cell of its face, in O, MoO at 1.8 Å, O at 2.2 Å", "SrS ends, before relaxing and in one cell of its face, in SrS, SrS at 3.0 Å"], "other_endings": [], "bonding": "shortest distance across 2.60 Å (Sr–O, the film's atom first); contacts within 1.17 times their covalent radii and 0.7 Å of both atoms' shortest: Sr–O 7.0 per nm² at 2.60–3.00 Å", "structure": {"cell_A": [[-7.374, 3.901, 0.0], [-3.687, -7.803, 0.0], [0.0, 0.0, 51.2]], "symbols": "O Mo O O O O Mo O O Mo O O O O Mo O O Mo O O O O Mo O O Mo O O O O Mo O O Mo O O O O Mo O O Mo O O O O Mo O O Mo O O O O Mo O O Mo O O O O Mo O O Mo O O O O Mo O O Mo O O O O Mo O O Mo O O O O Mo O O Mo O O O O Mo O O Mo O O O O Mo O O Mo O O O O Mo O O Mo O O O O Mo O Sr S Sr S Sr S Sr S Sr S Sr S Sr S Sr S Sr S Sr S Sr S Sr S Sr S Sr S Sr S Sr S Sr S Sr S Sr S Sr S Sr S Sr S Sr S Sr S", "substrate_atoms": 120, "positions_from_the_learned_potential_A": [[-6.45, -3.79, 6.84], [-6.45, -3.62, 8.5], [-6.46, -1.89, 8.72], [-4.61, -3.92, 9.04], [-6.46, 0.0, 10.88], [-4.61, -2.02, 11.18], [-4.61, -0.29, 11.41], [-4.61, -0.13, 13.07], [-6.45, -2.08, 13.67], [-6.45, -2.25, 15.33], [-6.45, -0.08, 15.55], [-4.61, -1.95, 15.86], [-6.45, -1.95, 17.68], [-4.61, -3.82, 17.99], [-4.61, -1.65, 18.21], [-4.61, -1.82, 19.88], [-6.45, -3.77, 20.47], [-6.45, -3.62, 22.14], [-6.46, -1.89, 22.38], [-4.6, -3.9, 22.73], [-6.4, 0.01, 24.47], [-4.61, -2.04, 24.88], [-4.6, -0.31, 25.02], [-4.52, -0.11, 26.71], [-6.45, 0.11, 6.84], [-6.45, 0.28, 8.5], [-6.46, 2.02, 8.72], [-4.61, -0.02, 9.04], [-10.14, -3.9, 10.88], [-4.61, 1.88, 11.18], [-8.3, -4.19, 11.41], [-8.3, -4.04, 13.07], [-6.45, 1.82, 13.67], [-6.45, 1.65, 15.33], [-10.14, -3.98, 15.55], [-4.61, 1.95, 15.86], [-6.45, 1.95, 17.68], [-4.61, 0.08, 17.99], [-4.61, 2.25, 18.21], [-4.61, 2.08, 19.88], [-6.45, 0.13, 20.47], [-6.45, 0.29, 22.13], [-6.46, 2.02, 22.38], [-4.61, -0.0, 22.68], [-10.16, -3.89, 24.69], [-4.6, 1.91, 24.93], [-8.29, -4.16, 25.07], [-8.25, -3.89, 26.76], [-2.77, -3.79, 6.84], [-2.77, -3.62, 8.5], [-2.77, -1.89, 8.72], [-8.3, -0.02, 9.04], [-2.77, 0.0, 10.88], [-8.3, 1.88, 11.18], [-0.92, -0.29, 11.41], [-0.92, -0.13, 13.07], [-2.77, -2.08, 13.67], [-2.77, -2.25, 15.33], [-2.77, -0.08, 15.55], [-8.3, 1.95, 15.86], [-2.77, -1.95, 17.68], [-8.3, 0.08, 17.99], [-0.92, -1.65, 18.21], [-0.92, -1.82, 19.88], [-2.77, -3.77, 20.47], [-2.77, -3.61, 22.13], [-2.76, -1.88, 22.37], [-8.3, -0.01, 22.74], [-2.8, 0.0, 24.42], [-8.3, 1.88, 24.77], [-0.97, -0.3, 25.0], [-1.32, -0.19, 26.66], [-2.77, 0.11, 6.84], [-2.77, 0.28, 8.5], [-6.46, -5.79, 8.72], [-0.93, -0.02, 9.04], [-6.46, -3.9, 10.88], [-4.61, -5.92, 11.18], [-4.61, -4.19, 11.41], [-4.61, -4.04, 13.07], [-6.45, -5.99, 13.67], [-6.45, -6.15, 15.33], [-6.45, -3.98, 15.55], [-4.61, -5.85, 15.86], [-6.45, -5.85, 17.68], [-0.92, 0.08, 17.99], [-4.61, -5.55, 18.21], [-4.61, -5.72, 19.88], [-2.77, 0.13, 20.47], [-2.77, 0.3, 22.13], [-6.45, -5.77, 22.37], [-0.91, 0.01, 22.72], [-6.45, -3.9, 24.53], [-4.64, -5.94, 24.85], [-4.62, -4.21, 25.06], [-4.7, -4.08, 26.75], [-10.14, -3.79, 6.84], [-10.14, -3.62, 8.5], [-2.77, -5.79, 8.72], [-8.3, -3.92, 9.04], [-2.77, -3.9, 10.88], [-8.3, -2.02, 11.18], [-8.3, -0.29, 11.41], [-8.3, -0.13, 13.07], [-10.14, -2.08, 13.67], [-10.14, -2.25, 15.33], [-2.77, -3.98, 15.55], [-8.3, -1.95, 15.86], [-2.77, -5.85, 17.68], [-8.3, -3.82, 17.99], [-8.3, -1.65, 18.21], [-8.3, -1.82, 19.88], [-10.14, -3.77, 20.47], [-10.14, -3.61, 22.13], [-2.76, -5.78, 22.39], [-8.31, -3.9, 22.76], [-2.77, -3.92, 24.68], [-8.27, -1.98, 24.89], [-8.25, -0.25, 25.03], [-7.96, 0.02, 26.68], [-2.04, -3.88, 44.31], [-4.8, -4.85, 44.36], [-8.49, -2.9, 41.36], [-2.03, -3.88, 41.35], [-2.04, -3.88, 38.34], [-8.49, -2.9, 38.34], [-8.49, -2.9, 35.32], [-2.04, -3.88, 35.32], [-2.04, -3.87, 32.26], [-8.49, -2.9, 32.35], [-8.47, -2.93, 29.2], [-2.08, -3.86, 29.39], [-5.72, -1.93, 44.31], [-8.49, -2.9, 44.36], [-4.8, -4.85, 41.36], [-5.72, -1.93, 41.35], [-5.73, -1.93, 38.34], [-4.8, -4.85, 38.34], [-4.8, -4.85, 35.32], [-5.73, -1.93, 35.32], [-5.72, -1.92, 32.24], [-4.81, -4.86, 32.35], [-4.81, -4.85, 29.24], [-5.73, -1.92, 29.35], [-0.19, 0.02, 44.31], [-2.96, -0.95, 44.36], [-6.65, 1.0, 41.36], [-0.19, 0.03, 41.35], [-0.2, 0.02, 38.34], [-6.65, 1.0, 38.34], [-6.65, 1.0, 35.32], [-0.2, 0.02, 35.32], [-0.19, 0.01, 32.27], [-6.65, 0.99, 32.33], [-6.67, 0.94, 29.11], [-0.15, 0.01, 29.41], [-3.88, 1.97, 44.31], [-6.64, 1.0, 44.36], [-2.96, -0.95, 41.36], [-3.88, 1.98, 41.35], [-3.88, 1.97, 38.34], [-2.96, -0.95, 38.34], [-2.96, -0.95, 35.32], [-3.88, 1.97, 35.32], [-3.89, 1.96, 32.25], [-2.96, -0.95, 32.33], [-2.96, -0.9, 29.03], [-3.88, 1.95, 29.37]], "relaxed_positions_A": [[-6.45, -3.79, 6.84], [-6.45, -3.62, 8.5], [-6.46, -1.89, 8.72], [-4.61, -3.92, 9.04], [-6.46, 0.0, 10.88], [-4.61, -2.02, 11.18], [-4.61, -0.29, 11.41], [-4.61, -0.13, 13.07], [-6.45, -2.08, 13.67], [-6.45, -2.25, 15.33], [-6.45, -0.08, 15.55], [-4.61, -1.95, 15.86], [-6.45, -1.95, 17.68], [-4.61, -3.82, 17.99], [-4.61, -1.65, 18.21], [-4.61, -1.82, 19.88], [-6.45, -3.77, 20.47], [-6.45, -3.61, 22.14], [-6.46, -1.87, 22.36], [-4.61, -3.89, 22.69], [-6.4, 0.0, 24.43], [-4.61, -2.04, 24.84], [-4.6, -0.29, 25.02], [-4.52, -0.15, 26.7], [-6.45, 0.11, 6.84], [-6.45, 0.28, 8.5], [-6.46, 2.02, 8.72], [-4.61, -0.02, 9.04], [-10.14, -3.9, 10.88], [-4.61, 1.88, 11.18], [-8.3, -4.19, 11.41], [-8.3, -4.04, 13.07], [-6.45, 1.82, 13.67], [-6.45, 1.65, 15.33], [-10.14, -3.98, 15.55], [-4.61, 1.95, 15.86], [-6.45, 1.95, 17.68], [-4.61, 0.08, 17.99], [-4.61, 2.25, 18.21], [-4.61, 2.08, 19.88], [-6.45, 0.13, 20.47], [-6.45, 0.3, 22.14], [-6.45, 2.04, 22.36], [-4.61, 0.02, 22.64], [-10.14, -3.9, 24.56], [-4.61, 1.91, 24.93], [-8.3, -4.14, 25.04], [-8.3, -3.87, 26.72], [-2.77, -3.79, 6.84], [-2.77, -3.62, 8.5], [-2.77, -1.89, 8.72], [-8.3, -0.02, 9.04], [-2.77, 0.0, 10.88], [-8.3, 1.88, 11.18], [-0.92, -0.29, 11.41], [-0.92, -0.13, 13.07], [-2.77, -2.08, 13.67], [-2.77, -2.25, 15.33], [-2.77, -0.08, 15.55], [-8.3, 1.95, 15.86], [-2.77, -1.95, 17.68], [-8.3, 0.08, 17.99], [-0.92, -1.65, 18.21], [-0.92, -1.82, 19.88], [-2.77, -3.77, 20.47], [-2.77, -3.61, 22.14], [-2.76, -1.88, 22.36], [-8.3, 0.01, 22.71], [-2.81, -0.02, 24.4], [-8.28, 1.9, 24.76], [-0.96, -0.25, 24.98], [-1.32, -0.15, 26.63], [-2.77, 0.11, 6.84], [-2.77, 0.28, 8.5], [-6.46, -5.79, 8.72], [-0.93, -0.02, 9.04], [-6.46, -3.9, 10.88], [-4.61, -5.92, 11.18], [-4.61, -4.19, 11.41], [-4.61, -4.04, 13.07], [-6.45, -5.99, 13.67], [-6.45, -6.15, 15.33], [-6.45, -3.98, 15.55], [-4.61, -5.85, 15.86], [-6.45, -5.85, 17.68], [-0.92, 0.08, 17.99], [-4.61, -5.55, 18.21], [-4.61, -5.72, 19.88], [-2.77, 0.13, 20.47], [-2.77, 0.31, 22.13], [-6.46, -5.76, 22.36], [-0.92, 0.02, 22.69], [-6.46, -3.91, 24.5], [-4.62, -5.93, 24.8], [-4.61, -4.18, 25.03], [-4.66, -4.09, 26.72], [-10.14, -3.79, 6.84], [-10.14, -3.62, 8.5], [-2.77, -5.79, 8.72], [-8.3, -3.92, 9.04], [-2.77, -3.9, 10.88], [-8.3, -2.02, 11.18], [-8.3, -0.29, 11.41], [-8.3, -0.13, 13.07], [-10.14, -2.08, 13.67], [-10.14, -2.25, 15.33], [-2.77, -3.98, 15.55], [-8.3, -1.95, 15.86], [-2.77, -5.85, 17.68], [-8.3, -3.82, 17.99], [-8.3, -1.65, 18.21], [-8.3, -1.82, 19.88], [-10.14, -3.77, 20.47], [-10.14, -3.61, 22.14], [-2.76, -5.77, 22.37], [-8.3, -3.88, 22.71], [-2.76, -3.91, 24.57], [-8.28, -1.97, 24.85], [-8.25, -0.22, 25.01], [-7.96, 0.01, 26.66], [-2.04, -3.88, 44.22], [-4.8, -4.86, 44.27], [-8.49, -2.9, 41.27], [-2.03, -3.88, 41.26], [-2.04, -3.88, 38.25], [-8.49, -2.91, 38.25], [-8.49, -2.91, 35.23], [-2.04, -3.88, 35.23], [-2.04, -3.87, 32.21], [-8.49, -2.9, 32.22], [-8.47, -2.92, 29.17], [-2.08, -3.86, 29.28], [-5.72, -1.93, 44.22], [-8.49, -2.91, 44.27], [-4.8, -4.85, 41.27], [-5.72, -1.93, 41.26], [-5.72, -1.93, 38.25], [-4.8, -4.86, 38.25], [-4.8, -4.86, 35.23], [-5.72, -1.93, 35.23], [-5.72, -1.92, 32.2], [-4.8, -4.86, 32.23], [-4.81, -4.85, 29.21], [-5.73, -1.93, 29.27], [-0.19, 0.02, 44.22], [-2.96, -0.96, 44.27], [-6.64, 1.0, 41.27], [-0.19, 0.02, 41.26], [-0.19, 0.02, 38.25], [-6.65, 0.99, 38.25], [-6.65, 0.99, 35.23], [-0.19, 0.02, 35.23], [-0.19, 0.01, 32.22], [-6.65, 0.99, 32.19], [-6.66, 0.94, 29.08], [-0.14, -0.0, 29.31], [-3.88, 1.97, 44.22], [-6.64, 0.99, 44.27], [-2.96, -0.95, 41.27], [-3.88, 1.97, 41.26], [-3.88, 1.97, 38.25], [-2.96, -0.96, 38.25], [-2.96, -0.96, 35.23], [-3.88, 1.97, 35.23], [-3.89, 1.96, 32.2], [-2.96, -0.95, 32.19], [-2.96, -0.9, 29.03], [-3.88, 1.96, 29.28]], "largest_force_eV_per_A": 0.072}, "notes_on_the_results": {"warnings": ["The slab of SrS carries a field, by which its levels are put 0.14 eV higher at the interface than in its middle. The values are less sure for that.", "In r²SCAN's narrower gaps the two crystals' bands overlap, so charge that passes between them may make the offsets too small."]}, "run_times": ["structure search with the learned potential PET-MAD and D3 (168 atoms): 413 s on 16 vCPUs (Intel Xeon).", "r²SCAN+rVV10 potentials and edges of a bulk crystal in our DFT code, 2 runs (2 to 16 atoms): 4 to 6 s each on 16 vCPUs (AMD EPYC).", "HSE06 band edges of a bulk crystal in our DFT code, 2 runs (2 to 16 atoms): 4 to 13 s each on 16 vCPUs (AMD EPYC, Intel Xeon).", "r²SCAN+rVV10 relaxation of a slab in our DFT code, 3 runs (48 to 168 atoms): 52 to 468 s each on 16 vCPUs (Intel Xeon).", "r²SCAN+rVV10 single point of a slab in our DFT code, 3 runs (48 to 168 atoms): 61 to 593 s each on 16 vCPUs (Intel Xeon)."]}